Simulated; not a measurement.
{"film": "amorphous In–Sn oxide (In:Sn = 9:1)", "defect": "an oxygen vacancy", "series": "Oxygen vacancies in amorphous In–Sn oxide (In:Sn = 9:1), from site to site", "method": "Plane-wave PAW DFT in our DFT code, at the one k-point (¼, ¼, ¼) and at the film's own fixed lattice. r²SCAN found the structures, with the middle of a smooth cutoff at 330 eV in the searches and then at 540 eV. HSE06, DD-PBE0 and HISS are single points at those structures, at 510 eV. DD-PBE0 has 1/ε∞ = 0.242 of exact exchange, by the film's calculated ε∞, and HISS is a double range-separated hybrid. An even number of electrons was relaxed without spin, and then tested for a lower magnetic state in r²SCAN, but in the hybrids only at saddles with a narrow gap. \"HSE06, relaxed\" is no single point, but has each structure converged again in HSE06. At each charge DFT relaxed starting structures about the site, and for a full shell that stayed there a learned potential proposed more. The lowest form at the site was taken, which needn't be the lowest in the cell. Where hops were searched, it then settled, step by step, into any lower minimum that it reaches with its electrons kept, either over less than 0.2 eV or, if that minimum is no hop away, by a way no higher than its lowest hop. Values are for the settled form unless they say otherwise. A vacancy lies at that O site of the perfect film which is left over when all O are matched to those by the least movement, so it can move while trapped electrons stay on some of the same metals. An ionised one often settles at another site, and its main level then includes that move. Annealing, which wasn't done, would let an ionised one find lower sites and the glass close up further about it, and so raise its levels. Where no other start held two electrons, some moved metals or an O by 1 to 3 Å to make room for them, and how fast such a form arises is unknown. A hop moves an O or H by over 1.5 Å to another site, or changes what an H is bonded to. It keeps any trapped electrons at every minimum and saddle on its way, and in r²SCAN has a barrier back of at least 0.15 eV. Its barrier is r²SCAN's highest saddle over the start, with no zero-point energy or correction for images. Where it has several, those within 0.1 eV of that one were tested too, and some lower ones, as where its prefactor is large. Its rate adds the waiting time over any of them that lengthens the wait by a quarter or more in some method. An untested one may still be the slowest. A rate is along that one way, and counts no time in any minimum but the start. A hop's end may fall further. A single hop may be undone, so these aren't the activation energies of diffusion. Climbing-image nudged elastic bands (NEBs) ran towards the likeliest neighbouring minima. A saddle was sought at each hump, and any that converged was relaxed down both sides, until saddles, or NEBs with no hump, joined the two ends, or a few rounds had run. The lowest hops found are given, with each sort of end in turn. Rates are from harmonic transition-state theory with quantum modes and no thermal expansion, times Skodje and Truhlar's tunnelling factor for a parabolic barrier. A prefactor is one saddle's rate divided by exp(−barrier/kT), so it includes the zero-point energy, which the barrier leaves out. Every method's rate has r²SCAN's prefactor, in which any other mode within 15 cm⁻¹ of zero counts as 15. The modes are the whole cell's, at the lower cutoff. Structures and charges are r²SCAN's. A metal counts as bonded to O and to H within 2.65 and 2.45 Å for In and 2.6 and 2.35 Å for Sn. A bond to O is broken or made if it passes that by 0.15 Å on both sides. Coordinates are in Å from the O, the vacant site, the H or the middle of two H.", "film's_making": "The film is modelled by 6 cubic and periodic cells of 153 atoms, with no surface and no hydrogen of their own. They're fully oxidised (In at +3, Sn at +4), so no cation dopes them, and they have no carriers. A learned potential cooled each from a melt, at 30 K/ps from 1,900 to 700 K, at no pressure. Its cations began mixed at random, and cells so small can't show whether they would separate. 6 more of this film's cells were dropped for beginning to crystallise. r²SCAN relaxed the cells to zero pressure, though a cube keeps a shear stress, mostly of 1 to 2 GPa, and aged them: it put a vacancy (neutral, and +2) or a proton at each O, or a hydride beside each metal atom, relaxed, undid that and relaxed again, and kept forms that were over 0.04 eV lower with no O–O or metal–metal bond. A wider search can still find lower ones. A sputtered or ALD film isn't made so, and its structure may differ.", "known_errors": "A random sample of defects was repeated, across some tens of amorphous oxides of In or Sn with various other cations. At the same structures, 55 r²SCAN barriers differed in VASP by 0.04 eV (root mean square; 5% of their mean). Against the RPA at the same structures, 227 barriers differed by 14% of their mean in r²SCAN, 8% in HSE06, 7% in DD-PBE0 and 18% in HISS (root mean squares). On average r²SCAN's were 7% lower, and HISS's 7% higher. The following tests are of the same methods in amorphous In–Ga–Zn oxides, and not in this film. At 34 sites r²SCAN's search was repeated with twice the effort and another seed. Of their 50 lowest barriers, 37 stayed within 0.05 eV. The rest moved by a median of 24%, and three several-fold, mostly as the defect began in another form. At the full cutoff and with opposite finite differences, 12 hops' r²SCAN prefactors moved by 0.08 of a decade (root mean square; 20%), but the harmonic approximation itself wasn't tested. Converged again in cells eight times as large, in r²SCAN at the lower cutoff, 61 barriers moved by 0.10 eV (root mean square; 12% of their mean), and most where the defect rearranges the film widely. Nine more had saddles whose filled level lay over r²SCAN's conduction edge or within 0.3 eV of it, and at least four of those ionised. Even with their electrons kept at the defect, the nine fell by 25% on average (17% in HSE06 at those structures), and two by over 75%. ", "lab_check": "Nothing that this method gives for defects in this film has been checked against measurements. Against six measured amorphous oxides with Sn or Mg, HSE06's gaps were on average 31% too narrow, and HISS's and DD-PBE0's 12 and 15% off (root mean squares). What follows is of the same method in oxides of In, Ga and Zn alone. We found no measured barrier or rate that is known to be this defect's, so these values are unchecked. Models of films' anneals and transistors' drift that were built on like calculations have missed their tests against measurements.", "cell": {"atoms": "In54 Sn6 O93", "side_Å": 12.66, "film's_density_g/cm³": 6.94}, "site": "cell 3, site 122 (In4), an O that was chosen at random, apart from its cell's others", "charges": [{"charge": "+2", "start": {"vacant_O_site_in_the_perfect_film": {"its_metals_(and_how_many_O_each_has)": "In at 2.10 Å (5 O), In at 2.20 Å (5 O), In at 2.21 Å (7 O), In at 2.28 Å (5 O)", "Bader_charge_e": -1.29, "electron's_potential_energy_over_the_mean_at_O_eV": -0.23}}, "search": "13 relaxations at neighbouring places, 22 NEBs and 23 saddles", "hops": [{"hop": "the vacancy moves", "saddles_on_the_way": 1, "film's_change": {"furthest_move": "O by 1.85 Å", "move_over_0.5_Å": "5 O and 2 In", "bonds_broken": "4 In–O", "bonds_made": "7 In–O"}, "saddle": {"its_unstable_mode_moves_most": "O", "moving_O's_metals": "In at 2.05 Å (4 O), In at 2.16 Å (5 O), In at 2.60 Å (6 O)", "atoms_within_3.5_Å_of_the_moving_O_xyz": "O 0.00 0.00 0.00; In -0.44 -1.80 -0.88; In -0.34 2.13 -0.09; In 2.49 0.33 -0.65; In -0.70 -1.08 2.33; O -0.47 -2.64 1.04; O 1.70 2.29 -0.46; O -2.32 1.69 -0.64; O 2.86 -0.94 0.94; O 1.40 -2.60 -1.36; O -0.22 2.71 1.88; In -2.14 0.76 -2.59", "imaginary_wavenumber_cm⁻¹": 116}, "end": {"metals_about_the_emptied_site": "In4"}, "end_over_the_start_eV": {"r²SCAN": 0.0, "HSE06": 0.17, "DD-PBE0": 0.17, "HISS": 0.42, "HSE06, relaxed": 0.16}, "barrier_eV": {"r²SCAN": 0.33, "HSE06": 0.5, "DD-PBE0": 0.49, "HISS": 0.75, "HSE06, relaxed": 0.49}, "barrier's_range_across_methods": {"eV": 0.42, "percent_of_their_mean": 82}, "zero-point_change_eV": -0.07, "rates": {"100 °C": {"prefactor_THz": 70.0, "log10_of_the_rate_per_second": {"r²SCAN": 9.4, "HSE06": 7.1, "DD-PBE0": 7.2, "HISS": 3.7, "HSE06, relaxed": 7.2}, "range_in_decades": 5.7}, "250 °C": {"prefactor_THz": 53.0, "log10_of_the_rate_per_second": {"r²SCAN": 10.6, "HSE06": 8.9, "DD-PBE0": 9.0, "HISS": 6.5, "HSE06, relaxed": 9.0}, "range_in_decades": 4.1}, "400 °C": {"prefactor_THz": 48.0, "log10_of_the_rate_per_second": {"r²SCAN": 11.2, "HSE06": 10.0, "DD-PBE0": 10.0, "HISS": 8.1, "HSE06, relaxed": 10.0}, "range_in_decades": 3.2}}}, {"hop": "the vacancy moves", "saddles_on_the_way": 2, "at_the_highest": "a rearrangement on the way", "film's_change": {"furthest_move": "O by 3.11 Å", "move_over_0.5_Å": "5 O and 3 In", "bonds_broken": "5 In–O", "bonds_made": "9 In–O"}, "saddle": {"its_unstable_mode_moves_most": "O", "moving_O's_metals": "In at 2.13 Å (5 O), In at 2.15 Å (6 O), In at 2.37 Å (5 O)", "atoms_within_3.5_Å_of_the_moving_O_xyz": "O 0.00 0.00 0.00; In -0.82 -1.49 1.29; In -0.92 1.93 -0.22; In 2.05 0.04 -1.19; O -0.82 1.16 -2.26; In -0.89 -1.07 -2.43; O 1.12 -1.36 -2.23; O -1.10 2.01 1.92; O 2.82 -0.88 0.47; O 0.25 -0.58 2.95; In 2.17 0.01 2.19; O 0.25 -3.18 0.90; O -2.75 -0.96 1.87", "imaginary_wavenumber_cm⁻¹": 82}, "end": {"metals_about_the_emptied_site": "In3"}, "end_over_the_start_eV": {"r²SCAN": -0.27, "HSE06": -0.17, "DD-PBE0": -0.17, "HISS": -0.04, "HSE06, relaxed": -0.18}, "barrier_eV": {"r²SCAN": 0.41, "HSE06": 0.48, "DD-PBE0": 0.47, "HISS": 0.59, "HSE06, relaxed": 0.47}, "barrier's_range_across_methods": {"eV": 0.18, "percent_of_their_mean": 38}, "zero-point_change_eV": -0.02, "other_saddles_that_slow_it": [{"over_r²SCAN's_highest_eV": {"r²SCAN": -0.08, "HSE06": -0.01, "DD-PBE0": -0.01, "HISS": 0.07}, "imaginary_wavenumber_cm⁻¹": 58, "zero-point_change_eV": -0.04, "prefactor_THz": {"100 °C": 8.3, "250 °C": 6.9, "400 °C": 6.4}}], "rates": {"100 °C": {"prefactor_THz": 2.0, "log10_of_the_rate_per_second": {"r²SCAN": 6.8, "HSE06": 5.8, "DD-PBE0": 5.9, "HISS": 3.8, "HSE06, relaxed": 5.8}, "range_in_decades": 2.9}, "250 °C": {"prefactor_THz": 1.8, "log10_of_the_rate_per_second": {"r²SCAN": 8.3, "HSE06": 7.6, "DD-PBE0": 7.6, "HISS": 6.2, "HSE06, relaxed": 7.6}, "range_in_decades": 2.1}, "400 °C": {"prefactor_THz": 1.7, "log10_of_the_rate_per_second": {"r²SCAN": 9.2, "HSE06": 8.6, "DD-PBE0": 8.6, "HISS": 7.5, "HSE06, relaxed": 8.6}, "range_in_decades": 1.6}}, "notes": ["Its rates count the other saddle given too, while the barrier and the prefactor beside them are those of r²SCAN's highest alone. A height over it is from single points at both saddles, as the search left them, with spin tested only at a narrow gap. Relaxed HSE06 takes HSE06's."]}, {"hop": "the vacancy moves", "saddles_on_the_way": 1, "film's_change": {"furthest_move": "O by 2.13 Å", "move_over_0.5_Å": "3 O", "bonds_broken": "4 In–O", "bonds_made": "2 In–O"}, "saddle": {"its_unstable_mode_moves_most": "O", "moving_O's_metals": "In at 1.98 Å (5 O), In at 2.04 Å (5 O)", "atoms_within_3.5_Å_of_the_moving_O_xyz": "O 0.00 0.00 0.00; In 0.37 0.32 1.91; In 0.74 0.23 -1.88; O -0.40 -1.33 -2.44; O -2.90 -0.42 -0.54; In 0.65 -2.88 0.54; In -2.47 1.69 -0.44; O 0.79 -1.90 2.38; O -1.49 -0.44 2.75; O 1.63 2.05 -1.87", "imaginary_wavenumber_cm⁻¹": 175}, "end": {"metals_about_the_emptied_site": "In3"}, "end_over_the_start_eV": {"r²SCAN": -0.18, "HSE06": -0.11, "DD-PBE0": -0.12, "HISS": 0.02}, "barrier_eV": {"r²SCAN": 0.64, "HSE06": 0.63, "DD-PBE0": 0.63, "HISS": 0.65, "HSE06, relaxed": 0.61}, "barrier's_range_across_methods": {"eV": 0.04, "percent_of_their_mean": 7}, "zero-point_change_eV": -0.01, "rates": {"100 °C": {"prefactor_THz": 23.0, "log10_of_the_rate_per_second": {"r²SCAN": 4.7, "HSE06": 4.9, "DD-PBE0": 4.8, "HISS": 4.6, "HSE06, relaxed": 5.1}, "range_in_decades": 0.6}, "250 °C": {"prefactor_THz": 24.0, "log10_of_the_rate_per_second": {"r²SCAN": 7.2, "HSE06": 7.3, "DD-PBE0": 7.3, "HISS": 7.1, "HSE06, relaxed": 7.5}, "range_in_decades": 0.4}, "400 °C": {"prefactor_THz": 24.0, "log10_of_the_rate_per_second": {"r²SCAN": 8.6, "HSE06": 8.7, "DD-PBE0": 8.7, "HISS": 8.5, "HSE06, relaxed": 8.8}, "range_in_decades": 0.3}}, "notes": ["At the end, relaxing in HSE06 led to another structure, with a move of 0.5 Å, so that has no value."]}]}, {"charge": "0", "start": {"vacant_O_site_in_the_perfect_film": {"its_metals_(and_how_many_O_each_has)": "In at 2.10 Å (5 O), In at 2.20 Å (5 O), In at 2.21 Å (7 O), In at 2.28 Å (5 O)", "Bader_charge_e": -1.29, "electron's_potential_energy_over_the_mean_at_O_eV": -0.23}, "trapped_electrons": {"of_the_highest_filled_level": "In with 4 O has 19% (and gains 0.59 e), In with 4 O has 6% (and gains 0.23 e), In with 5 O has 6% (and gains 0.19 e)", "closest_of_those_metals": "In–In at 3.02 Å, against 3.19 in the perfect film"}}, "search": "14 relaxations at neighbouring places, 13 NEBs and 12 saddles", "ionising": "It can give electrons to the conduction band. In r²SCAN the lowest such way found has its top 0.00 eV over the start. That is only an upper bound, and has no rate, since the band lies well over its true edge at this k-point.", "hops": "None with a converged saddle and its electrons trapped all the way was found within about 3.5 eV, which doesn't show that there is none.", "notes": ["The search went on past any minimum in which its electrons stayed on the same two metals, or in the same lone pair of a Sn, Sb or Ge, and counted that as its own site."]}], "note_on_the_runs": "A run of rough relaxations has up to four, with the time of all and the steps of the longest.", "run_times": ["rough r²SCAN relaxations of a search, in our DFT code, 8 runs (152 atoms): 133 to 1,551 s each on 4 vCPUs (AMD EPYC, Intel Xeon).", "rough r²SCAN bands, with their saddles and descents, in our DFT code, 35 runs (152 atoms): 214 to 4,076 s each on 4 vCPUs (AMD EPYC, Intel Xeon).", "r²SCAN saddle search and single point, in our DFT code, 3 runs (152 atoms): 251 to 710 s each on 8 vCPUs (AMD EPYC, Intel Xeon).", "single points in HSE06, DD-PBE0, HISS, with the search for lower states, in our DFT code, 6 runs (152 atoms): 36 to 48 s each on one H100.", "HSE06 saddle search and single point, in our DFT code, 3 runs (152 atoms): 30 to 45 s each on one H100.", "r²SCAN relaxation and single point, in our DFT code, 4 runs (152 atoms): 243 to 544 s each on 8 vCPUs (AMD EPYC, Intel Xeon).", "HSE06 relaxation and single point, in our DFT code, 3 runs (152 atoms): 25 s each on one H100.", "the whole cell's rough r²SCAN force constants, by finite differences, in our DFT code, 5 runs (152 atoms): 149 to 181 s each on one H100.", "single points in r²SCAN, HSE06, DD-PBE0, HISS, with the search for lower states, in our DFT code, 2 runs (152 atoms): 41 to 61 s each on one H100."]}